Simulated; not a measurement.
{"series": "Local modes of an interstitial H paired with another defect, in wurtzite BeO", "what_changes": "the partner, with the pair's charge", "about": "These values are gathered from the members' own records, and the series may have further members that aren't given here. A pair of members is compared in the methods that have both. The methods disagree on it if two put it in opposite orders, each by more than any stated margin, and it's otherwise too close to tell if one is within that margin. Signs are counted likewise. A percentage is null where the mean size is within the margin. Agreement between methods doesn't show that they're right.", "quantities": [{"quantity": "the harmonic wavenumber of the highest local vibrational mode of the defect's light atoms and their neighbours, in cm⁻¹", "methods_and_checks": ["Plane-wave PAW DFT in VASP, by finite displacements, in cells of 64 to 224 sites. Each method relaxes the defect itself, on one fixed lattice. A mode counts as local only outside the host's phonon bands, so a defect with none may still vibrate faster than one whose mode lies in a gap between them. Another method's value is for the mode that is highest in r²SCAN, though it may not be that method's own highest. It's r²SCAN's value times their ratio, which may be from a smaller cell or fewer k-points. A small v is a vacancy. For modes of H, r²SCAN passed a check against 43 measured lines, mostly stretches, in Si, Ge, III–V and II–VI compounds and oxides. Taking the anharmonic fundamental where one is given, it was 3.3% off on average and 12% at worst, and its changes between defects in one host were 15% off, with the right sign in all 61 that were over 3%. Ten of those stretches have only a harmonic value, which was 5% too high on average. With the same anharmonic shifts, HSE06 was about 4% off (mostly too high), PBEsol 6% (mostly too low) and RPBE 3%."], "members": [{"member": "v_Be–H_i(-1)", "note": "In r²SCAN it lies 197% above the host's phonon bands. The light atom with the largest share is H (94%), which is nearest to O at 1.00 Å.", "r²SCAN": 3231.0, "HSE06": 3308.0, "PBEsol": 2978.0, "RPBE": 3119.0}, {"member": "v_Be–H_i(0)", "note": "In r²SCAN it lies 209% above the host's phonon bands. The light atom with the largest share is H (94%), which is nearest to O at 0.99 Å. A small gap between its levels may soften it.", "r²SCAN": 3363.0, "HSE06": 3364.0}, {"member": "v_O–H_i(+1)", "note": "In r²SCAN it lies 6% above the host's phonon bands, but so near them that the longest longitudinal optical waves, which the cell lacks, may reach it. The light atom with the largest share is H (72%), which is nearest to Be at 1.78 Å and Be at 1.78 Å. The H is substitutional.", "r²SCAN": 1154.0, "HSE06": 1142.0, "PBEsol": 1116.0, "RPBE": 1145.0}, {"member": "v_O–H_i(-1)", "note": "In r²SCAN it lies 119% above the host's phonon bands. The light atom with the largest share is H (97%), which is nearest to Be at 1.36 Å and Be at 1.36 Å.", "r²SCAN": 2381.0, "HSE06": 2379.0, "PBEsol": 2306.0, "RPBE": 2348.0}, {"member": "v_O–H_i(-3)", "note": "In r²SCAN it lies 92% above the host's phonon bands. The light atom with the largest share is H (93%), which is nearest to Be at 1.33 Å and Be at 1.43 Å.", "r²SCAN": 2096.0, "HSE06": 2092.0, "PBEsol": 2015.0, "RPBE": 2052.0}, {"member": "H_i–H_i(0)", "note": "In r²SCAN it lies 345% above the host's phonon bands. The light atom with the largest share is H (51%), which is nearest to H at 0.70 Å.", "r²SCAN": 4849.0, "HSE06": 4843.0, "PBEsol": 4522.0, "RPBE": 4694.0}, {"member": "Li_Be–H_i(0)", "note": "In r²SCAN it lies 244% above the host's phonon bands. The light atom with the largest share is H (95%), which is nearest to O at 0.96 Å and Li at 1.68 Å.", "r²SCAN": 3753.0, "HSE06": 3822.0, "PBEsol": 3318.0, "RPBE": 3518.0}, {"member": "B_Be–H_i(-2)", "note": "In r²SCAN it lies 177% above the host's phonon bands. The light atom with the largest share is H (92%), which is nearest to B at 1.14 Å.", "r²SCAN": 3018.0, "HSE06": 3003.0, "PBEsol": 2848.0, "RPBE": 2939.0}, {"member": "B_Be–H_i(-4)", "note": "In r²SCAN it lies 165% above the host's phonon bands. The light atom with the largest share is H (93%), which is nearest to B at 1.16 Å. Its form may be metastable in r²SCAN.", "r²SCAN": 2886.0, "HSE06": 2878.0, "PBEsol": 2770.0, "RPBE": 2834.0}, {"member": "B_Be–H_i(0)", "note": "In r²SCAN it lies 176% above the host's phonon bands. The light atom with the largest share is H (94%), which is nearest to B at 1.14 Å and Be at 1.60 Å.", "r²SCAN": 3007.0, "HSE06": 2996.0, "PBEsol": 2861.0, "RPBE": 2914.0}, {"member": "F_O–H_i(-2)", "note": "In r²SCAN it lies 89% above the host's phonon bands. The light atom with the largest share is H (97%), which is nearest to Be at 1.40 Å and Be at 1.40 Å.", "r²SCAN": 2060.0, "HSE06": 2063.0, "PBEsol": 2017.0, "RPBE": 2044.0}, {"member": "F_O–H_i(0)", "note": "In r²SCAN it lies 124% above the host's phonon bands. The light atom with the largest share is H (97%), which is nearest to Be at 1.38 Å and Be at 1.38 Å.", "r²SCAN": 2440.0, "HSE06": 2439.0, "PBEsol": 2398.0, "RPBE": 2435.0}], "agreement": {"margin": 10.0, "all methods": {"on_each_member's_sign": {"agree": 12, "disagree": 0}, "on_each_pair's_order": {"agree": 64, "disagree": 1, "too_close_to_tell": 1}}, "HSE06 against r²SCAN": {"on_each_member's_sign": {"agree": 12, "disagree": 0}, "on_each_pair's_order": {"agree": 65, "disagree": 0, "too_close_to_tell": 1}, "mean_difference": 7.58, "mean_absolute_difference_as_percent_of_the_mean_size": 0.6, "mean_absolute_difference_in_changes_between_members_as_percent_of_their_mean_size": 2.7}, "PBEsol against r²SCAN": {"on_each_member's_sign": {"agree": 11, "disagree": 0}, "on_each_pair's_order": {"agree": 53, "disagree": 1, "too_close_to_tell": 1}, "mean_difference": -157.0, "mean_absolute_difference_as_percent_of_the_mean_size": 5.6, "mean_absolute_difference_in_changes_between_members_as_percent_of_their_mean_size": 13.2}, "RPBE against r²SCAN": {"on_each_member's_sign": {"agree": 11, "disagree": 0}, "on_each_pair's_order": {"agree": 54, "disagree": 0, "too_close_to_tell": 1}, "mean_difference": -75.7, "mean_absolute_difference_as_percent_of_the_mean_size": 2.7, "mean_absolute_difference_in_changes_between_members_as_percent_of_their_mean_size": 7.1}}}]}